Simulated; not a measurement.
{"formula": "La2MnIr3", "space_group": "R-3m", "property": "altermagnetism and spin splitting", "method": {"name": "r²SCAN", "program": "dft", "known_error": "Its classing of a given order agreed with a second analysis for all 137 antiferromagnets in our tests, so it is as sure as the calculated order and structure."}, "notes": ["The values leave out spin–orbit coupling.", "The remaining notes are on the crystal's structure and ground state.", "r²SCAN can give a metal moments that are too large, or that the real one lacks, and can choose the wrong order."], "caution": "The crystal's structure or ground state is in some doubt; see the notes after the results.", "structure": {"cell": {"a": 5.659, "c": 12.402}, "sites": [["La", "6c", 0, 0, 0.3731], ["Mn", "3a", 0, 0, 0], ["Ir", "9d", 0.5, 0, 0.5]], "relaxed_in": "r²SCAN", "starting_structure": "a guess, made by putting other elements into another crystal's structure, and relaxing or resizing it with learned potentials"}, "values": {"is_altermagnet": false, "largest_spin_moment_within_a_sphere_μB": 3.61}, "ground_state": {"method": "r²SCAN", "program": "dft", "energy_above_hull_meV_per_atom": 0, "magnetic_order": "antiferromagnetic"}, "notes_on_the_results": {"notes": ["In the calculated order, spins are opposed in 2/3 of the Mn–Mn pairs at 5.27 Å and in 2/3 at 5.66 Å. The real crystal's pattern can be another.", "It isn't an altermagnet, since a translation takes one spin's atoms to the other's, which makes the two spins' bands the same at every k-point. None of the orders that were searched is one.", "The remaining notes are on the crystal's structure and ground state.", "In its magnetic order, a distortion strains the crystal by up to 0.3%, which is averaged out in the structure that is given."]}}